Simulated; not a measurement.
{"material": "a (111) superlattice of perovskite SrTiO₃ and BaTiO₃, with 3 and 1 planes of cations in turn, stress-free", "wanted": "its energy against competing phases", "series": ["a (hkl) superlattice of perovskite SrTiO₃ and BaTiO₃, with 3 and 1 planes of cations in turn, stress-free: the layers' plane changes", "a (111) superlattice of perovskite SrTiO₃ and BaTiO₃, stress-free: the number of planes of each changes", "a (111) superlattice of perovskite SrTiO₃ and another oxide, with 3 and 1 planes of cations in turn, stress-free: that oxide changes"], "method": "Plane-wave PAW DFT in VASP 6.6.1 (a patched build, r10), at 0 K and without spin, in a neutral periodic cell, Sr₆Ba₂Ti₈O₂₄. It has a cutoff of 600 eV, mostly the GW potentials, a correction for Pulay stress, and 8 k-points, moved a quarter of a step off Γ. The learned potential PET-MAD searched for distortions from 34 shaken starts, and PBEsol relaxed its lowest 2 minima and went on from the lowest. Each functional relaxed the atoms and the lattice itself, and went on downhill wherever a vibration at Γ was unstable, alone or with a strain, whose stiffness was taken from the learned potential. So only distortions with this cell's period were tried. Each other phase has its own search and relaxations, in a cell and on a k-mesh of its own. HSE06's energies are for the r²SCAN+rVV10 structures, as PBEsol's on a fine k-mesh plus the hybrid's change from it on a coarse one.", "definitions": "A formula unit is that of the undoped host, SrTiO₃, with its share of any added or missing atoms. Energies have no zero-point or thermal part, and no surfaces. A cell's framework is the bonds of the cations on Ti's sites, up to 1.3 times each one's mean length. The cell counts as its phase while it keeps most of the ideal framework's bonds, gains few others, and keeps roughly its shape, so it may be tilted, distorted, or rebuilt around a dopant. Coordinations are Hoppe's effective ones. Other compounds of these elements, which weren't tried, may lie lower.", "known_errors": ["These energies have no check against measurements for such oxides.", "No superlattice has a check against measurements.", "In four cases, finer k-meshes moved these energies by up to 1.5 meV per formula unit (6% of that difference), and HSE06's by up to 4 meV (1% of that one).", "The learned potential slightly favours polar forms. Of the first 135 cells that were searched again from another seed, two ended lower, by 1 and 4 meV per formula unit. "], "a_formula_unit_could_split_into": {"perovskite SrTiO₃": 0.75, "perovskite BaTiO₃": 0.25}, "its energy over the compounds into which it could split, in meV per formula unit": {"r²SCAN+rVV10": 26.7, "PBEsol": 22.9, "LDA": 26.3, "HSE06": 26.7, "methods_agree_on_the_sign": "yes"}, "each_phase_in_r²SCAN+rVV10": {"perovskite": {"space_group": "Cm", "a_b_c_A": [3.923, 3.926, 3.924], "volume_per_formula_unit_A3": 60.44, "mean_bond_A_and_coordination": {"Sr": [2.765, 11.9], "Ba": [2.79, 12.0], "Ti": [1.952, 5.8]}, "framework's_bonds": {"ideal": 48, "lost": 0, "new": 0}, "largest_shift_from_an_ideal_site_A": 0.11, "HSE06_gap_eV": 3.51}, "perovskite SrTiO₃": {"space_group": "Cc", "a_b_c_A": [3.899, 3.899, 3.894], "volume_per_formula_unit_A3": 59.2, "mean_bond_A_and_coordination": {"Sr": [2.743, 11.7], "Ti": [1.949, 5.9]}, "framework's_bonds": {"ideal": 24, "lost": 0, "new": 0}, "largest_shift_from_an_ideal_site_A": 0.13, "HSE06_gap_eV": 3.49}, "perovskite BaTiO₃": {"space_group": "R3m", "a_b_c_A": [4.005, 4.005, 4.007], "volume_per_formula_unit_A3": 64.27, "mean_bond_A_and_coordination": {"Ba": [2.829, 11.9], "Ti": [1.952, 5.1]}, "framework's_bonds": {"ideal": 24, "lost": 0, "new": 0}, "largest_shift_from_an_ideal_site_A": 0.19, "HSE06_gap_eV": 3.87}}, "run_times": ["a search with the learned potential PET-MAD, 3 runs (20 to 40 atoms): 81 to 260 s each on 16 vCPUs (AMD EPYC).", "PBEsol relaxation in VASP, 3 runs (40 atoms): 326 to 607 s each on 32 vCPUs (AMD EPYC, Intel Xeon).", "PBEsol forces on displaced atoms in VASP, 7 runs (40 atoms): 1,515 to 2,325 s each on 32 vCPUs (AMD EPYC).", "r²SCAN+rVV10 relaxation in VASP, 2 runs (40 atoms): 833 to 1,284 s each on 32 vCPUs (AMD EPYC).", "PBEsol permittivity and Born charges by perturbation theory in VASP, 2 runs (40 atoms): 2,028 to 3,013 s each on 32 vCPUs (AMD EPYC, Intel Xeon).", "r²SCAN+rVV10 forces on displaced atoms in VASP, 7 runs (40 atoms): 829 to 2,060 s each on 32 vCPUs (AMD EPYC, Intel Xeon).", "r²SCAN+rVV10 relaxation under constant forces in VASP, 8 runs (40 atoms): 880 to 2,201 s each on 32 vCPUs (AMD EPYC, Intel Xeon).", "r²SCAN+rVV10 levels on a fine mesh in VASP (40 atoms): 621 s on 32 vCPUs (Intel Xeon).", "PBEsol relaxation under constant forces in VASP, 4 runs (40 atoms): 339 to 1,320 s each on 32 vCPUs (AMD EPYC, Intel Xeon).", "PBEsol levels on a fine mesh in VASP, 2 runs (40 atoms): 360 to 423 s each on 32 vCPUs (Intel Xeon).", "LDA relaxation in VASP, 2 runs (40 atoms): 1,213 to 1,251 s each on 32 vCPUs (AMD EPYC).", "LDA forces on displaced atoms in VASP, 3 runs (40 atoms): 613 to 1,605 s each on 32 vCPUs (AMD EPYC, Intel Xeon).", "LDA permittivity and Born charges by perturbation theory in VASP (40 atoms): 1,745 s on 32 vCPUs (AMD EPYC).", "LDA relaxation under constant forces in VASP, 3 runs (40 atoms): 202 to 1,206 s each on 32 vCPUs (AMD EPYC).", "LDA levels on a fine mesh in VASP (40 atoms): 670 s on 32 vCPUs (AMD EPYC).", "HSE06 single point in VASP, 3 runs (20 to 40 atoms): 371 to 865 s each on 32 vCPUs (AMD EPYC, Intel Xeon).", "dielectric-dependent hybrid single point in VASP (40 atoms): 1,094 s on 32 vCPUs (AMD EPYC).", "PBEsol relaxation in VASP, 6 runs (20 atoms): 125 to 316 s each on 16 vCPUs (AMD EPYC, Intel Xeon).", "PBEsol forces on displaced atoms in VASP, 4 runs (20 atoms): 767 to 1,289 s each on 16 vCPUs (AMD EPYC).", "r²SCAN+rVV10 relaxation in VASP, 3 runs (20 atoms): 293 to 1,237 s each on 16 vCPUs (AMD EPYC).", "PBEsol permittivity and Born charges by perturbation theory in VASP, 2 runs (20 atoms): 1,120 to 1,308 s each on 16 vCPUs (AMD EPYC, Intel Xeon).", "r²SCAN+rVV10 forces on displaced atoms in VASP, 5 runs (20 atoms): 593 to 859 s each on 16 vCPUs (AMD EPYC).", "LDA relaxation in VASP, 2 runs (20 atoms): 174 to 856 s each on 16 vCPUs (AMD EPYC, Intel Xeon).", "LDA forces on displaced atoms in VASP, 3 runs (20 atoms): 135 to 547 s each on 16 vCPUs (AMD EPYC).", "PBEsol levels on a fine mesh in VASP, 2 runs (20 atoms): 176 to 291 s each on 16 vCPUs (AMD EPYC)."]}